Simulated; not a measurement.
{"film": "amorphous In–Ga–Zn oxide (In:Ga:Zn = 4:1:1)", "defect": "one H in an oxygen vacancy", "series": "Single H atoms in oxygen vacancies in amorphous In–Ga–Zn oxide (In:Ga:Zn = 4:1:1), from site to site", "method": "Plane-wave PAW DFT in our DFT code, at the one k-point (¼, ¼, ¼) and at the film's own fixed lattice. r²SCAN found the structures, with the middle of a smooth cutoff at 330 eV in the searches and then at 540 eV. HSE06, DD-PBE0 and HISS are single points at those structures, at 510 eV. DD-PBE0 has 1/ε∞ = 0.257 of exact exchange, by the film's calculated ε∞, and HISS is a double range-separated hybrid. An even number of electrons was relaxed without spin, and then tested for a lower magnetic state in r²SCAN, but in the hybrids only at saddles with a narrow gap. \"HSE06, relaxed\" is no single point, but has each structure converged again in HSE06. At each charge DFT relaxed starting structures about the site, and for a full shell that stayed there a learned potential proposed more. The lowest form at the site was taken, which needn't be the lowest in the cell. Where hops were searched, it then settled, step by step, into any lower minimum that it reaches with its electrons kept, either over less than 0.2 eV or, if that minimum is no hop away, by a way no higher than its lowest hop. Values are for the settled form unless they say otherwise. Only forms with the H on metal were searched, and a hydroxyl beside trapped electrons may lie lower. Further electrons count as the defect's if a metal within 4.2 Å of the H has a good share of them, so their trap may be a new bond beside it. Some starts at −1 moved metals or an O by 1 to 3 Å to make room for one, and how fast such a form arises is unknown. The learned potential followed up only the first round of those starts, and only where that gave a new or lower form. A hop moves an O or H by over 1.5 Å to another site, or changes what an H is bonded to. It keeps any trapped electrons at every minimum and saddle on its way, and in r²SCAN has a barrier back of at least 0.15 eV. Its barrier is r²SCAN's highest saddle over the start, with no zero-point energy or correction for images. Where it has several, those within 0.1 eV of that one were tested too, and some lower ones, as where its prefactor is large. Its rate adds the waiting time over any of them that lengthens the wait by a quarter or more in some method. An untested one may still be the slowest. A rate is along that one way, and counts no time in any minimum but the start. A hop's end may fall further. A single hop may be undone, so these aren't the activation energies of diffusion. Climbing-image nudged elastic bands (NEBs) ran towards the likeliest neighbouring minima. A saddle was sought at each hump, and any that converged was relaxed down both sides, until saddles, or NEBs with no hump, joined the two ends, or a few rounds had run. The lowest hops found are given, with each sort of end in turn. Rates are from harmonic transition-state theory with quantum modes and no thermal expansion, times Skodje and Truhlar's tunnelling factor for a parabolic barrier. A prefactor is one saddle's rate divided by exp(−barrier/kT), so it includes the zero-point energy, which the barrier leaves out. Every method's rate has r²SCAN's prefactor, in which any other mode within 15 cm⁻¹ of zero counts as 15. The modes are the whole cell's, at the lower cutoff. Structures and charges are r²SCAN's. In, Ga and Zn count as bonded to O within 2.65, 2.35 and 2.5 Å, and to H within 2.45, 2.2 and 2.25. A bond to O is broken or made if it passes that by 0.15 Å on both sides. Coordinates are in Å from the O, the vacant site, the H or the middle of two H.", "film's_making": "The film is modelled by 7 cubic, periodic and stoichiometric cells of 174 atoms, with no surface and no hydrogen of their own. A learned potential cooled each from a melt, at 10 K/ps from 1,900 to 700 K, at no pressure. 1 more of this film's cells was dropped for beginning to crystallise. r²SCAN relaxed the cells to zero pressure, though a cube keeps a shear stress of about 1 GPa, and aged them: it put a vacancy (neutral, and +2) or a proton at each O, or a hydride beside each metal atom, relaxed, undid that and relaxed again, and kept any form that was over 0.04 eV lower with no O–O or metal–metal bond. A wider search can still find lower ones. A sputtered or ALD film isn't made so, and its structure may differ.", "known_errors": "At 34 sites r²SCAN's search was repeated with twice the effort and another seed. Of their 50 lowest barriers, 37 stayed within 0.05 eV. The rest moved by a median of 24%, and three several-fold, mostly as the defect began in another form. At the full cutoff and with opposite finite differences, 12 hops' r²SCAN prefactors moved by 0.08 of a decade (root mean square; 20%), but the harmonic approximation itself wasn't tested. Converged again in cells eight times as large, in r²SCAN at the lower cutoff, 61 barriers moved by 0.10 eV (root mean square; 12% of their mean), and most where the defect rearranges the film widely. Nine more had saddles whose filled level lay over r²SCAN's conduction edge or within 0.3 eV of it, and at least four of those ionised. Even with their electrons kept at the defect, the nine fell by 25% on average (17% in HSE06 at those structures), and two by over 75%. At the same structures, 31 r²SCAN barriers differed in VASP by 0.05 eV (root mean square; 6%). Against the RPA at the same structures, 36 barriers of defects with H were on average 12% lower in r²SCAN, and 7 to 8% in HSE06 and DD-PBE0, while HISS's scattered by 12%. For 24 of bare vacancies, the root mean square difference was 5% in HSE06 and DD-PBE0, 10% in r²SCAN and 14% in HISS.", "lab_check": "We found no measured barrier or rate that is known to be this defect's, so these values are unchecked. Models of films' anneals and transistors' drift that were built on like calculations have missed their tests against measurements.", "cell": {"atoms": "In48 Ga12 Zn12 O102", "side_Å": 13.17, "film's_density_g/cm³": 6.37}, "site": "cell 6, site 173 (In2GaZn), an O that was chosen at random, apart from its cell's others", "charges": [{"charge": "+1", "start": {"vacant_O_site_in_the_perfect_film": {"its_metals_(and_how_many_O_each_has)": "Ga at 1.89 Å (4 O), Zn at 2.08 Å (4 O), In at 2.17 Å (6 O), In at 2.36 Å (5 O)", "Bader_charge_e": -1.29, "electron's_potential_energy_over_the_mean_at_O_eV": -0.25}, "hydrogen_is": "H on metal", "hydrogen": [{"nearest_O_Å": 2.639, "its_metals": "Ga at 1.65 Å (3 O), In at 2.09 Å (5 O)", "Bader_charge_e": -0.48}]}, "search": "36 relaxations at neighbouring places, 23 NEBs and 31 saddles", "ionising": "It can give electrons to the conduction band, as it becomes a hydroxyl. In r²SCAN the lowest such way found has its top 1.64 eV over the start. That is only an upper bound, and has no rate, since the band lies well over its true edge at this k-point.", "hops": [{"hop": "from H on metal to a hydroxyl", "saddles_on_the_way": 1, "H_moves_Å": [2.56], "film's_change": {"furthest_move": "In by 0.84 Å", "move_over_0.5_Å": "1 In and 1 Ga", "bonds_broken": "1 In–O and 1 Ga–O", "bonds_made": "1 Ga–O"}, "saddle": {"its_unstable_mode_moves_most": "H", "hydrogen": [{"nearest_O_Å": 1.336, "next_O_Å": 2.63, "between_those_O_Å": 3.31, "nearest_O's_metals": "In at 2.10 Å (5 O), In at 2.17 Å (6 O), In at 2.20 Å (5 O)", "its_metals": "Ga at 1.76 Å (3 O), In at 2.14 Å (5 O)", "Bader_charge_e": -0.01}], "atoms_within_3.5_Å_of_the_moving_H_xyz": "H 0.00 0.00 0.00; O -0.87 -0.97 0.29; Ga 0.82 1.08 -1.12; In -0.45 0.26 2.07; O -0.77 1.20 -2.21; In -1.87 -1.00 -1.63; O 2.29 0.09 -1.70; O 0.88 -1.46 2.30; In 0.06 -2.81 0.64; O -0.20 -1.23 -2.94; O -2.43 1.32 1.98; O 2.03 -2.78 -0.09; O 1.55 2.79 -1.32; Ga 2.85 -1.60 -1.17", "imaginary_wavenumber_cm⁻¹": 1253}, "end": {"hydrogen_is": "a hydroxyl", "hydrogen": [{"nearest_O_Å": 0.976, "next_O_Å": 2.35, "between_those_O_Å": 2.92, "nearest_O's_metals": "In at 2.13 Å (6 O), In at 2.14 Å (5 O), In at 2.46 Å (4 O)", "Bader_charge_e": 0.56}], "trapped_electrons": {"of_the_highest_filled_level": "In with 4 O has 21% (and gains 0.73 e), Ga with 3 O has 14% (and gains 0.46 e)", "closest_of_those_metals": "In–Ga at 2.75 Å, against 3.46 in the perfect film"}}, "end_over_the_start_eV": {"r²SCAN": 0.48, "HSE06": 0.4, "DD-PBE0": 0.41, "HISS": 0.57}, "barrier_eV": {"r²SCAN": 1.27, "HSE06": 1.34, "DD-PBE0": 1.37, "HISS": 1.6, "HSE06, relaxed": 1.34}, "barrier's_range_across_methods": {"eV": 0.33, "percent_of_their_mean": 24}, "zero-point_change_eV": -0.07, "rates": {"100 °C": {"prefactor_THz": 220.0, "log10_of_the_rate_per_second": {"r²SCAN": -2.8, "HSE06": -3.8, "DD-PBE0": -4.1, "HISS": -7.3, "HSE06, relaxed": -3.7}, "range_in_decades": 4.5, "H's_rate_over_D's": 3.6}, "250 °C": {"prefactor_THz": 74.0, "log10_of_the_rate_per_second": {"r²SCAN": 1.6, "HSE06": 0.9, "DD-PBE0": 0.7, "HISS": -1.5, "HSE06, relaxed": 1.0}, "range_in_decades": 3.2, "H's_rate_over_D's": 2.1}, "400 °C": {"prefactor_THz": 50.0, "log10_of_the_rate_per_second": {"r²SCAN": 4.2, "HSE06": 3.6, "DD-PBE0": 3.5, "HISS": 1.7, "HSE06, relaxed": 3.7}, "range_in_decades": 2.5, "H's_rate_over_D's": 1.8}}, "notes": ["At the end, relaxing in HSE06 led to another structure, with a move of 0.5 Å, so that has no value."]}, {"hop": "from H on metal to a hydroxyl", "saddles_on_the_way": 1, "H_moves_Å": [2.58], "film's_change": {"furthest_move": "In by 0.68 Å", "move_over_0.5_Å": "1 In and 1 Ga", "bonds_broken": "1 In–O and 1 Ga–O", "bonds_made": "1 Ga–O"}, "saddle": {"its_unstable_mode_moves_most": "H", "hydrogen": [{"nearest_O_Å": 1.461, "its_metals": "Ga at 1.87 Å (3 O), Zn at 2.20 Å (3 O)", "Bader_charge_e": -0.03}], "atoms_within_3.5_Å_of_the_moving_H_xyz": "H 0.00 0.00 0.00; O 1.26 -0.24 0.69; Ga -0.84 0.45 -1.61; Zn 0.79 1.44 1.46; O 0.53 -0.56 -2.35; In -2.14 -0.37 1.25; O -0.86 -2.11 1.64; O -0.85 0.82 2.59; Zn 1.10 -1.89 1.83; O -0.18 2.19 -1.95; Ga 1.13 -2.24 -1.85; O -2.66 -1.65 -0.34; In 3.37 0.04 0.03; O 2.82 1.49 -1.32", "imaginary_wavenumber_cm⁻¹": 1340}, "end": {"hydrogen_is": "a hydroxyl", "hydrogen": [{"nearest_O_Å": 0.975, "next_O_Å": 2.16, "between_those_O_Å": 3.13, "nearest_O's_metals": "Zn at 1.98 Å (3 O), Zn at 2.17 Å (4 O), In at 2.28 Å (6 O)", "Bader_charge_e": 0.58}], "trapped_electrons": {"of_the_highest_filled_level": "In with 4 O has 19% (and gains 0.68 e), Ga with 3 O has 15% (and gains 0.51 e)", "closest_of_those_metals": "In–Ga at 2.74 Å, against 3.46 in the perfect film"}}, "end_over_the_start_eV": {"r²SCAN": -0.2, "HSE06": -0.32, "DD-PBE0": -0.31, "HISS": -0.19, "HSE06, relaxed": -0.31}, "barrier_eV": {"r²SCAN": 1.31, "HSE06": 1.42, "DD-PBE0": 1.44, "HISS": 1.73, "HSE06, relaxed": 1.41}, "barrier's_range_across_methods": {"eV": 0.42, "percent_of_their_mean": 29}, "zero-point_change_eV": -0.1, "rates": {"100 °C": {"prefactor_THz": 2600.0, "log10_of_the_rate_per_second": {"r²SCAN": -2.3, "HSE06": -3.8, "DD-PBE0": -4.1, "HISS": -8.0, "HSE06, relaxed": -3.7}, "range_in_decades": 5.7, "H's_rate_over_D's": 4.6}, "250 °C": {"prefactor_THz": 620.0, "log10_of_the_rate_per_second": {"r²SCAN": 2.2, "HSE06": 1.1, "DD-PBE0": 0.9, "HISS": -1.9, "HSE06, relaxed": 1.2}, "range_in_decades": 4.0, "H's_rate_over_D's": 2.3}, "400 °C": {"prefactor_THz": 380.0, "log10_of_the_rate_per_second": {"r²SCAN": 4.8, "HSE06": 4.0, "DD-PBE0": 3.8, "HISS": 1.6, "HSE06, relaxed": 4.0}, "range_in_decades": 3.1, "H's_rate_over_D's": 1.8}}}, {"hop": "H moves among the metals", "saddles_on_the_way": 2, "H_moves_Å": [4.36], "film's_change": {"furthest_move": "O by 1.27 Å", "move_over_0.5_Å": "2 O and 1 Ga", "bonds_broken": "3 In–O", "bonds_made": "1 In–O and 1 Ga–O"}, "saddle": {"its_unstable_mode_moves_most": "H", "hydrogen": [{"nearest_O_Å": 2.203, "its_metals": "In at 1.79 Å (4 O), In at 2.42 Å (4 O)", "Bader_charge_e": -0.39}], "atoms_within_3.5_Å_of_the_moving_H_xyz": "H 0.00 0.00 0.00; In 1.17 1.31 0.37; O 0.12 -1.61 -1.50; In -1.02 -0.05 -2.20; O -0.75 2.01 1.20; O 2.57 0.18 -0.79; Ga 1.93 -1.43 -1.33; O 0.83 3.01 -0.96; In -1.91 0.88 2.53; In -1.36 2.99 -0.53; O -1.14 1.94 -2.47; O -2.40 -2.40 -0.15; O -1.42 -1.34 2.84", "imaginary_wavenumber_cm⁻¹": 417}, "end": {"hydrogen_is": "H on metal", "hydrogen": [{"nearest_O_Å": 2.253, "its_metals": "In at 1.71 Å (4 O), In at 1.95 Å (6 O)", "Bader_charge_e": -0.43}]}, "end_over_the_start_eV": {"r²SCAN": 1.43, "HSE06": 1.4, "DD-PBE0": 1.4, "HISS": 1.45, "HSE06, relaxed": 1.42}, "barrier_eV": {"r²SCAN": 2.32, "HSE06": 2.18, "DD-PBE0": 2.18, "HISS": 2.16, "HSE06, relaxed": 2.18}, "barrier's_range_across_methods": {"eV": 0.16, "percent_of_their_mean": 7}, "zero-point_change_eV": 0.02, "rates": {"100 °C": {"prefactor_THz": 4.6, "log10_of_the_rate_per_second": {"r²SCAN": -18.6, "HSE06": -16.8, "DD-PBE0": -16.7, "HISS": -16.5, "HSE06, relaxed": -16.8}, "range_in_decades": 2.1, "H's_rate_over_D's": 1.6}, "250 °C": {"prefactor_THz": 5.1, "log10_of_the_rate_per_second": {"r²SCAN": -9.6, "HSE06": -8.3, "DD-PBE0": -8.3, "HISS": -8.1, "HSE06, relaxed": -8.3}, "range_in_decades": 1.5, "H's_rate_over_D's": 1.5}, "400 °C": {"prefactor_THz": 5.3, "log10_of_the_rate_per_second": {"r²SCAN": -4.6, "HSE06": -3.6, "DD-PBE0": -3.6, "HISS": -3.4, "HSE06, relaxed": -3.6}, "range_in_decades": 1.2, "H's_rate_over_D's": 1.4}}}]}], "note_on_the_runs": "A run of rough relaxations has up to four, with the time of all and the steps of the longest.", "run_times": ["rough r²SCAN relaxations of a search, in our DFT code, 9 runs (174 atoms): 320 to 585 s each on 8 vCPUs (AMD EPYC).", "rough r²SCAN bands, with their saddles and descents, in our DFT code, 23 runs (174 atoms): 340 to 1,788 s each on 8 vCPUs (AMD EPYC).", "r²SCAN saddle search and single point, in our DFT code, 4 runs (174 atoms): 325 to 627 s each on 8 vCPUs (AMD EPYC).", "single points in HSE06, DD-PBE0, HISS, with the search for lower states, in our DFT code, 6 runs (174 atoms): 41 to 56 s each on one H200.", "HSE06 saddle search and single point, in our DFT code, 3 runs (174 atoms): 32 to 39 s each on one H200.", "r²SCAN relaxation and single point, in our DFT code, 3 runs (174 atoms): 283 to 332 s each on 8 vCPUs (AMD EPYC).", "HSE06 relaxation and single point, in our DFT code, 3 runs (174 atoms): 25 to 31 s each on one H200.", "the whole cell's rough r²SCAN force constants, by finite differences, in our DFT code, 4 runs (174 atoms): 198 to 236 s each on one H200."]}